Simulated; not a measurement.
{"formula": "Y4MnSn8", "space_group": "Pmm2", "property": "orbital make-up of the electronic states", "method": {"name": "r²SCAN, with Löwdin's projections of the states", "program": "our DFT code", "known_error": "In our tests on 61 crystals, our DFT code and VASP agreed within 0.05 eV on a centre and 1 point on a share nine times in ten, but another choice of orbitals often changes a share by 10 to 60% of itself, and typically moves a centre by 0.1 eV, or by 0.3 for an early metal's d and 0.7 for a metal's p."}, "notes": ["Our DFT code projects the states on free atoms' orbitals, made orthogonal by Löwdin's method, and our own script averages over energy, so counts and shares are approximate.", "A shell's centre is the mean energy of the middle 80% of its filled states, over all its element's atoms, and its marks are the means around their 10% and 90% points. Its count includes its share of the bonds, so a formally empty shell has one too.", "Energies are from the Fermi level, and states are counted down to −12 eV, or −17 for Y 4d, Sn 5s and Sn 5p. A shell may have gaps between its marks, so its centre is a mean and needn't be a level. Weight in a distant band can pull a mark far out, and the centre too.", "Densities of states are of both spins, and are converged to about 5%, except beside narrow peaks and in dips. Those at the Fermi level are averaged over about 0.1 eV, so beside a steep edge they take in its tail.", "The rest of the states lies in shells that aren't named, such as most elements' outer s, or in no orbital, as between the atoms. Most metals' empty p shells aren't projected on, so their neighbours' counts and shares take in part of that weight.", "The d shell of Y is wide enough to take in part of the neighbours' states, so its weight in the filled states and at the Fermi level can be too high.", "These states are calculated without spin–orbit coupling, which would split Sn 5p.", "The remaining notes are on the crystal's structure and ground state.", "r²SCAN can give a metal moments that are too large, or that the real one lacks, and can choose the wrong order."], "structure": {"cell": {"a": 4.443, "b": 4.348, "c": 17.315}, "sites": [["Y", "1a", 0, 0, 0], ["Y", "1b", 0, 0.5, 0.1972], ["Y", "1c", 0.5, 0, 0.4838], ["Y", "1d", 0.5, 0.5, 0.6993], ["Mn", "1a", 0, 0, 0.7749], ["Sn", "1a", 0, 0, 0.3426], ["Sn", "1a", 0, 0, 0.6267], ["Sn", "1b", 0, 0.5, 0.5136], ["Sn", "1b", 0, 0.5, 0.8646], ["Sn", "1c", 0.5, 0, 0.1604], ["Sn", "1c", 0.5, 0, 0.8604], ["Sn", "1d", 0.5, 0.5, 0.0452], ["Sn", "1d", 0.5, 0.5, 0.337]], "relaxed_in": "r²SCAN", "starting_structure": "a guess, made by putting other elements into a known structure and scaling its cell"}, "values": {"filled_shells": {"Y 4d": {"electrons_per_atom": 2.2, "centre_eV": -2.18, "lower_mark_eV": -6.9, "upper_mark_eV": -0.4}, "Mn 3d": {"electrons_per_atom": 5.7, "centre_eV": -3.15, "lower_mark_eV": -4.4, "upper_mark_eV": -1.1}, "Sn 5s": {"electrons_per_atom": 1.4, "centre_eV": -7.41, "lower_mark_eV": -9.7, "upper_mark_eV": -3.1}, "Sn 5p": {"electrons_per_atom": 2.8, "centre_eV": -2.76, "lower_mark_eV": -6.8, "upper_mark_eV": -0.8}}, "states_at_the_fermi_level_per_eV_per_atom": 0.36, "mean_states_per_eV_per_atom_in_ranges_from_the_fermi_level": {"−1.5 to 0 eV": 0.56, "−0.3 to 0 eV": 0.37, "0 to 0.3 eV": 0.37, "0 to 1.5 eV": 0.46}, "shares_at_the_fermi_level_percent": {"Sn 5p": 41, "Y 4d": 37, "Mn 3d": 11, "Sn 5s": 6, "the rest": 4}, "states_at_the_fermi_level_per_eV_per_atom_of_its_element": {"Y 4d": 0.43, "Mn 3d": 0.53, "Sn 5s": 0.037, "Sn 5p": 0.24}}, "ground_state": {"method": "r²SCAN", "program": "our DFT code", "energy_above_hull_meV_per_atom": 41, "magnetic_order": "antiferromagnetic"}, "notes_on_the_results": {"notes": ["Within 1.5 eV of the Fermi level the density of states, per eV and atom and averaged over about 0.1 eV, is highest (0.77) at −1.45 eV. Within 1.5 eV of the Fermi level it is lowest (0.34) at +0.05 eV."]}, "run_times": {"this_property": ["Our DFT code, r²SCAN single point with density of states (26 atoms, 96 k-points, 480-point k-mesh for the density of states, spin-polarised): 9.3 min on 16 vCPUs (AMD EPYC)."]}}